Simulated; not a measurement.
{"series": "Selective deposition: each precursor on a layer of SiMe₂(nBu)(NMe₂) [butyl(dimethylamino)dimethylsilane] on methylated amorphous SiO₂ (a model of SiOCH), with 2.8 Si–CH₃ and 1.4 OH per nm²", "what_changes": "the precursor", "about": "These values are gathered from the members' own records, and the series may have further members that aren't given here. A pair of members is compared in the methods that have both. The methods disagree on it if two put it in opposite orders, each by more than any stated margin, and it's otherwise too close to tell if one is within that margin. Signs are counted likewise. A percentage is null where the mean size is within the margin. Agreement between methods doesn't show that they're right.", "quantities": [{"quantity": "the whole precursor's adsorption energy on the full layer, in eV", "methods_and_checks": ["Plane-wave PAW DFT on slabs in the DFT code. Learned potentials proposed the structures, r²SCAN+rVV10 converged them, and any other method is a single point on those. Energies have no zero-point terms. Each member has the fastest of its searched reactions, by transition-state theory at 250 °C and 10 Pa, so the sort can change along the series. A product can fall back until its by-product leaves, or until a further step uses it up, which is assumed to take a second. An H atom that splits off an arriving molecule on a metal is assumed not to return. The layer is one packing in a small periodic cell, on an ideal slab, and a missing molecule repeats in every cell. A real layer has a range of gaps, and boundaries and dirt, and can spread aside to make room. A co-reactant can also change it, as by hydrolysing a silane's remaining ligands. So these numbers don't say whether a real film grows. No barrier in a layer has been checked against a measurement. Forty cases on layers were searched again, from another seed and with twice the effort. In r²SCAN+rVV10, 76 bound states moved by 0.06 eV on average (5% of the binding), and three were lower by 0.2 to 0.9 eV. 126 reactions' tops moved by 0.15 eV (13% of their mean distance from the gas's level): 12 were lower by 0.2 to 1.3 eV, and 14 higher by 0.2 to 1.0. So the fastest rate at 250 °C moved over a hundredfold on 17 of 75 faces. Both searches share their potentials and their rules for sites, and can miss the same path. These are calculated steps on ideal slabs, and no forecast of whether or where a film grows, even where the methods agree. A rule that we built on such steps called 22 of 50 published cases of selective deposition rightly (44%), where always saying “no selectivity” gets 25."], "members": [{"member": "Ru(EtCp)₂ [bis(ethylcyclopentadienyl)ruthenium]", "r²SCAN+rVV10": -0.7, "rev-vdW-DF2": -0.64, "optB88-vdW": -0.9, "HSE06-D3(BJ)": -0.78, "ωB97M-V": -0.79}, {"member": "Ru(tmm)(CO)₃ [tricarbonyl(trimethylenemethane)ruthenium]", "r²SCAN+rVV10": -0.64, "rev-vdW-DF2": -0.53, "optB88-vdW": -0.83, "HSE06-D3(BJ)": -0.67, "ωB97M-V": -0.7}, {"member": "RuO₄ [ruthenium tetroxide]", "r²SCAN+rVV10": -0.52, "rev-vdW-DF2": -0.35, "optB88-vdW": -0.55, "HSE06-D3(BJ)": -0.51}], "agreement": {"margin": 0.1, "all methods": {"on_each_member's_sign": {"agree": 3, "disagree": 0}, "on_each_pair's_order": {"agree": 2, "disagree": 0, "too_close_to_tell": 1}}, "rev-vdW-DF2 against r²SCAN+rVV10": {"on_each_member's_sign": {"agree": 3, "disagree": 0}, "on_each_pair's_order": {"agree": 2, "disagree": 0, "too_close_to_tell": 1}, "mean_difference": 0.113, "mean_absolute_difference_as_percent_of_the_mean_size": 18.3, "mean_absolute_difference_in_changes_between_members_as_percent_of_their_mean_size": 61.1}, "optB88-vdW against r²SCAN+rVV10": {"on_each_member's_sign": {"agree": 3, "disagree": 0}, "on_each_pair's_order": {"agree": 2, "disagree": 0, "too_close_to_tell": 1}, "mean_difference": -0.14, "mean_absolute_difference_as_percent_of_the_mean_size": 22.6, "mean_absolute_difference_in_changes_between_members_as_percent_of_their_mean_size": 94.4}, "HSE06-D3(BJ) against r²SCAN+rVV10": {"on_each_member's_sign": {"agree": 3, "disagree": 0}, "on_each_pair's_order": {"agree": 2, "disagree": 0, "too_close_to_tell": 1}, "mean_difference": -0.0333, "mean_absolute_difference_as_percent_of_the_mean_size": 6.5, "mean_absolute_difference_in_changes_between_members_as_percent_of_their_mean_size": 50.0}, "ωB97M-V against r²SCAN+rVV10": {"on_each_member's_sign": {"agree": 2, "disagree": 0}, "on_each_pair's_order": {"agree": 0, "disagree": 0, "too_close_to_tell": 1}, "mean_difference": -0.075, "mean_absolute_difference_as_percent_of_the_mean_size": 11.2, "mean_absolute_difference_in_changes_between_members_as_percent_of_their_mean_size": null}}}, {"quantity": "the energy of the fastest reaction's top on the full layer, from the reactants, in eV", "methods_and_checks": ["Plane-wave PAW DFT on slabs in the DFT code. Learned potentials proposed the structures, r²SCAN+rVV10 converged them, and any other method is a single point on those. Energies have no zero-point terms. Each member has the fastest of its searched reactions, by transition-state theory at 250 °C and 10 Pa, so the sort can change along the series. A product can fall back until its by-product leaves, or until a further step uses it up, which is assumed to take a second. An H atom that splits off an arriving molecule on a metal is assumed not to return. The layer is one packing in a small periodic cell, on an ideal slab, and a missing molecule repeats in every cell. A real layer has a range of gaps, and boundaries and dirt, and can spread aside to make room. A co-reactant can also change it, as by hydrolysing a silane's remaining ligands. So these numbers don't say whether a real film grows. No barrier in a layer has been checked against a measurement. Forty cases on layers were searched again, from another seed and with twice the effort. In r²SCAN+rVV10, 76 bound states moved by 0.06 eV on average (5% of the binding), and three were lower by 0.2 to 0.9 eV. 126 reactions' tops moved by 0.15 eV (13% of their mean distance from the gas's level): 12 were lower by 0.2 to 1.3 eV, and 14 higher by 0.2 to 1.0. So the fastest rate at 250 °C moved over a hundredfold on 17 of 75 faces. Both searches share their potentials and their rules for sites, and can miss the same path. These are calculated steps on ideal slabs, and no forecast of whether or where a film grows, even where the methods agree. A rule that we built on such steps called 22 of 50 published cases of selective deposition rightly (44%), where always saying “no selectivity” gets 25."], "members": [{"member": "Ru(EtCp)₂ [bis(ethylcyclopentadienyl)ruthenium]", "note": "O–H* + Ru(EtCp)₂ → O–Ru(EtCp)* + EtCpH.", "r²SCAN+rVV10": 2.02, "rev-vdW-DF2": 2.04, "optB88-vdW": 1.59, "HSE06-D3(BJ)": 2.14, "ωB97M-V": 2.2}, {"member": "Ru(tmm)(CO)₃ [tricarbonyl(trimethylenemethane)ruthenium]", "note": "Ru(tmm)(CO)₃ → Ru(tmm)(CO)₂* + CO. Its top is a constrained structure, and no saddle.", "r²SCAN+rVV10": 1.39, "rev-vdW-DF2": 1.43, "optB88-vdW": 1.05, "HSE06-D3(BJ)": 1.32, "ωB97M-V": 1.07}, {"member": "RuO₄ [ruthenium tetroxide]", "note": "[C₆H₁₄Si]H* + RuO₄ → [C₆H₁₄Si]ORuO₂(OH)*, where the inhibitor's group is in square brackets.", "r²SCAN+rVV10": 0.6, "rev-vdW-DF2": 0.61, "optB88-vdW": 0.53, "HSE06-D3(BJ)": 0.51}], "agreement": {"margin": 0.1, "all methods": {"on_each_member's_sign": {"agree": 3, "disagree": 0}, "on_each_pair's_order": {"agree": 3, "disagree": 0}}, "rev-vdW-DF2 against r²SCAN+rVV10": {"on_each_member's_sign": {"agree": 3, "disagree": 0}, "on_each_pair's_order": {"agree": 3, "disagree": 0}, "mean_difference": 0.0233, "mean_absolute_difference_as_percent_of_the_mean_size": 1.7, "mean_absolute_difference_in_changes_between_members_as_percent_of_their_mean_size": 2.1}, "optB88-vdW against r²SCAN+rVV10": {"on_each_member's_sign": {"agree": 3, "disagree": 0}, "on_each_pair's_order": {"agree": 3, "disagree": 0}, "mean_difference": -0.28, "mean_absolute_difference_as_percent_of_the_mean_size": 20.9, "mean_absolute_difference_in_changes_between_members_as_percent_of_their_mean_size": 25.4}, "HSE06-D3(BJ) against r²SCAN+rVV10": {"on_each_member's_sign": {"agree": 3, "disagree": 0}, "on_each_pair's_order": {"agree": 3, "disagree": 0}, "mean_difference": -0.0133, "mean_absolute_difference_as_percent_of_the_mean_size": 7.0, "mean_absolute_difference_in_changes_between_members_as_percent_of_their_mean_size": 14.8}, "ωB97M-V against r²SCAN+rVV10": {"on_each_member's_sign": {"agree": 2, "disagree": 0}, "on_each_pair's_order": {"agree": 1, "disagree": 0}, "mean_difference": -0.07, "mean_absolute_difference_as_percent_of_the_mean_size": 14.7, "mean_absolute_difference_in_changes_between_members_as_percent_of_their_mean_size": 79.4}}}]}